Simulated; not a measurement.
{"formula": "Y8Ge5Bi", "space_group": "I-4", "property": "magnetic ground state among collinear orders", "method": {"name": "r²SCAN", "program": "dft", "known_error": "On metals with no moment on V to Ni or in an f shell in our tests, it told rightly whether a magnet has a net moment or is an antiferromagnet in 4 of 7, gave moments to 7 of 18 that have no magnetic order, and made weak magnets' moments several times too large. Its competing phases and elements may have used any of our builds. Put on one zero, their energies agreed within 0.13 meV per atom in nine of ten, but about one magnetic run in fifty ended in another state."}, "notes": ["The moments are spins alone, and a site's is that within a sphere whose radius is about 0.4 of its atom's shortest bond.", "A label such as Y2 counts that element's sites, in the structure's order.", "The values with spin–orbit coupling rest on a further run, with no atom moved and the spins started along c. All the others leave it out.", "The polarisation is averaged over about 0.1 eV."], "caution": "Some of these results are doubtful; see the notes after them.", "values": {"magnetic_order": "ferromagnetic", "kind_of_order_is_decided_in_this_method": false, "net_moment_μB_per_formula_unit": 0.81, "magnetisation_T": 0.026, "site_moments_μB": {"Y2": 0.06}, "spin_polarisation_at_fermi_level_percent": 46, "with_spin_orbit": {"net_spin_moment_μB_per_formula_unit": 0.84}, "without_it_on_the_same_k_points": {"net_spin_moment_μB_per_formula_unit": 0.86}, "list_of_orders": [{"order": "parallel spins", "energy_meV_per_magnetic_atom": 0}, {"order": "no moments", "energy_meV_per_magnetic_atom": 3.8}]}, "structure": {"cell": {"a": 8.983, "c": 8.86}, "sites": [["Y", "8g", 0.0643, 0.3109, 0.9346], ["Y", "8g", 0.0693, 0.1704, 0.3144], ["Ge", "2a", 0, 0, 0], ["Ge", "8g", 0.1301, 0.2502, 0.624], ["Bi", "2c", 0, 0.5, 0.25]], "relaxed_in": "r²SCAN", "starting_structure": "a guess, made by putting other elements into a known structure and scaling its cell"}, "ground_state": {"method": "r²SCAN", "program": "dft", "energy_above_hull_meV_per_atom": 26}, "notes_on_the_results": {"notes": ["By their coarse meshes of k-points, the list's energies can be several meV off.", "The magnetic order is undecided, since no order with opposed spins was tried. The values are for parallel spins. DFT often gives a metal weak moments that the real one lacks, so this one's may not be real.", "This is the lowest state found from two collinear starts. The list's distances and energies, per magnetic atom, are from rougher runs with fewer k-points, on the structure relaxed from parallel spins. With the full k-points, and relaxed only where that promised a gain, the best other state lies 2.7 meV per magnetic atom higher. The atoms that count as magnetic here are half of the Y."]}}